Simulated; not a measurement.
{"property": "nucleation of a metal on a surface: a small cluster, flat against heaped", "metal": "Ti", "atoms": 4, "substrate": "Ru(0001)", "series": ["Ti clusters on Ru(0001), by the number of atoms", "Clusters of 4 atoms on Ru(0001), by the metal", "Clusters of 4 Ti atoms, by the substrate"], "slab": "The slab was cut from the bulk crystal, and its lowest 32 atoms are held. Its cell has 64 atoms.", "method": "Plane-wave PAW DFT, with a dipole correction, a 3×3 k-mesh and 0.15 eV of Gaussian smearing, from which the energies are extrapolated to none. r²SCAN+rVV10 (cutoff 450 eV) chose the structures. RPBE (420 eV) and PBEsol (420 eV) relaxed those again wherever they give a value, with no wider search. Each of these has its own lattice constant, with r²SCAN+rVV10's c/a. In the DFT code each final energy had a search for lower electronic states with collinear spins, which doesn't try every magnetic order. There is no spin–orbit, zero-point or thermal term, and no vibrations were calculated. The free atom is in each method's lowest state, which needn't be the real atom's.", "search": "The learned potentials PET-MAD-S v1.6.0 and PET-OMat-S v1.0.0 (with D3) relaxed 200 random, grown and altered starts, and any that split or came within 4.3 Å of its periodic image was dropped. r²SCAN+rVV10 at 450 eV on a 2×2 k-mesh shifted off Γ began to relax 13 of their low structures, and went on with 6, of which 2 had the full settings. A potential also chose some of the relaxations' steps, but every structure here ends on DFT's own forces (at most 0.06 eV/Å, or 0.08 in the other relaxed methods).", "definitions": "A cluster is heaped if an atom sits on top of others, or stands over 1.2 Å above one and clearly further from the slab, so an upright one counts. Any other is called flat, and can be tilted, puckered or even three-dimensional. Either may be a saddle. One under which a bond of the slab has parted counts apart, as reacted. Reactions, alloying and defects weren't searched for. But for their difference, the energies are of the lower of flat and heaped, and a positive binding is a gain.", "known_errors": "This method missed our own marks against measurements. In r²SCAN+rVV10, dimers' binding on metals had a median error of 47% (0.09 eV; always guessing the measured median gives 34%), too strong in 6 of 14, with the right sign in 10 of 11 changes over 0.1 eV. Lone atoms' binding, nearly all on metals, had a median error of 26% (0.53 eV; always guessing the measured median gives 15%), too strong in 21 of 26, with the right sign in 48 of 62 changes over 0.1 eV. Whether the flat cluster of six is the lower gave the observed wetting in 50 of 59 pairs, and wrongly said 'wets' in 9 and 'does not wet' in 0, while guessing that metals alone are wetted gets 50. No nitride, silica or passivated face was among these. A search of twice the effort from another seed, on 25 random pairs of this sort, ended over 0.1 eV lower for 8 of 129 structures and as much higher for 1 (by at most 1.2 eV, or 11% of that one's binding against free atoms). It found 6 forms that the first hadn't, and missed 3. With a denser mesh (and a metal one layer thicker) or a wider sheet, the binding per atom of 12 clusters of four against free atoms moved by at most 0.09 eV (2%). Heaped less flat moved by at most 0.11 eV (10% of its mean size), but for one case whose new search missed the lowest heap, by 2.0 eV.", "energies_eV": {"heaped less flat, for the whole cluster (positive if flat is lower)": {"r²SCAN+rVV10": 3.48, "RPBE": 3.24, "PBEsol": 3.74}, "binding per atom, against lone adatoms": {"r²SCAN+rVV10": -0.12, "RPBE": -0.09, "PBEsol": -0.11}, "binding of the last atom, against a lone adatom": {"r²SCAN+rVV10": -0.33, "RPBE": -0.27, "PBEsol": -0.3}, "energy per atom over the bulk metal": {"r²SCAN+rVV10": -0.88, "RPBE": -0.71, "PBEsol": -0.8}, "binding per atom, against free atoms": {"r²SCAN+rVV10": 5.76, "RPBE": 5.52, "PBEsol": 6.63}, "binding against two clusters, of 2 and 2 atoms": {"r²SCAN+rVV10": -0.21, "RPBE": -0.15, "PBEsol": -0.19}}, "agreement_on_the_sign": {"heaped less flat, for the whole cluster (positive if flat is lower)": "all 3 methods agree", "binding per atom, against lone adatoms": "all 3 methods agree"}, "structures_in_r²SCAN+rVV10": {"surface_cell_ang": [[10.79, 0.0], [5.39, 9.34]], "flat": {"shape": "planar", "raised_atoms": 0, "distances_between_neighbours_ang": [3.18, 3.18, 3.24, 3.35, 3.35], "each_atom's_nearest_in_the_slab_ang": ["Ru 2.25, Ru 2.44, Ru 2.44", "Ru 2.29, Ru 2.40, Ru 2.43", "Ru 2.29, Ru 2.40, Ru 2.43", "Ru 2.27, Ru 2.27"], "heights_over_the_clean_slab's_highest_atom_but_H_ang": [1.86, 1.88, 1.88, 1.84], "largest_move_of_a_slab_atom_but_H_ang": 0.22, "bader_charge_e": 4.01, "atoms'_Hirshfeld_moments_muB": [0.0, 0.0, 0.0, 0.0], "moment_of_the_cell_muB": 0.0, "work_function_eV": 3.13, "binding_within_the_cluster_lifted_off_and_frozen_eV": 4.08, "binding_of_that_frozen_cluster_to_the_slab_eV": 18.95, "distance_to_its_periodic_image_ang": 6.5, "atoms_from_its_middle_ang": ["Ti 0.00 2.79 -0.01", "Ti -1.62 0.05 0.01", "Ti 1.62 0.05 0.01", "Ti 0.00 -2.88 -0.02"], "nearest_slab_atoms_ang": ["Ru 0.00 4.12 -1.82", "Ru 1.44 -3.01 -1.77", "Ru -1.44 -3.01 -1.77", "Ru 2.78 -0.68 -1.82", "Ru -2.78 -0.68 -1.82", "Ru -1.40 1.71 -1.70", "Ru 1.40 1.72 -1.70", "Ru 0.00 -0.69 -1.64", "Ru 0.00 -5.33 -1.83"]}, "heaped": {"shape": "three-dimensional", "raised_atoms": 1, "distances_between_neighbours_ang": [2.74, 2.74, 2.74, 3.02, 3.02, 3.02], "each_atom's_nearest_in_the_slab_ang": ["Ru 2.40, Ru 2.46, Ru 2.47", "Ru 2.41, Ru 2.46, Ru 2.46", "Ru 4.23", "Ru 2.40, Ru 2.46, Ru 2.47"], "heights_over_the_clean_slab's_highest_atom_but_H_ang": [1.94, 1.94, 4.06, 1.94], "largest_move_of_a_slab_atom_but_H_ang": 0.15, "bader_charge_e": 2.8, "atoms'_Hirshfeld_moments_muB": [0.6, 0.6, 3.1, 0.6], "moment_of_the_cell_muB": 4.8, "work_function_eV": 3.06, "binding_within_the_cluster_lifted_off_and_frozen_eV": 5.9, "binding_of_that_frozen_cluster_to_the_slab_eV": 13.64, "distance_to_its_periodic_image_ang": 7.8, "atoms_from_its_middle_ang": ["Ti 1.51 -0.87 -0.53", "Ti -1.51 -0.87 -0.53", "Ti 0.00 0.00 1.59", "Ti 0.00 1.74 -0.53"], "nearest_slab_atoms_ang": ["Ru -0.01 3.20 -2.44", "Ru 2.77 -1.61 -2.44", "Ru -2.78 -1.60 -2.44", "Ru 1.39 0.80 -2.33", "Ru -0.01 -1.62 -2.33", "Ru -1.40 0.80 -2.33"]}}, "lone_adatom": {"binding_against_the_free_atom_eV": {"r²SCAN+rVV10": 5.88, "RPBE": 5.61, "PBEsol": 6.74}, "in_r²SCAN+rVV10": {"each_atom's_nearest_in_the_slab_ang": ["Ru 2.37, Ru 2.37, Ru 2.37"], "heights_over_the_clean_slab's_highest_atom_but_H_ang": [1.76], "largest_move_of_a_slab_atom_but_H_ang": 0.1, "bader_charge_e": 1.12, "atoms'_Hirshfeld_moments_muB": [0.0], "moment_of_the_cell_muB": 0.0, "work_function_eV": 4.33}}, "free_atom's_unpaired_electrons": {"r²SCAN+rVV10": 4.0, "RPBE": 3.7, "PBEsol": 4.0}, "bulk_metal_cohesive_energy_eV": {"r²SCAN+rVV10": 4.87, "RPBE": 4.81, "PBEsol": 5.82}, "clean_slab_in_r²SCAN+rVV10": {"work_function_eV": 5.15}, "other_runs": "Those of the lone adatom, the clean slab and the other references are in this pair's record of two atoms, and each smaller cluster's in its own.", "run_times": ["search for a cluster's structures on the learned potential PET-MAD-S v1.6.0 (68 atoms): 487 s on 8 vCPUs (AMD EPYC).", "search for a cluster's structures on the learned potential PET-OMat-S v1.0.0 (68 atoms): 241 s on 8 vCPUs (Intel Xeon).", "r²SCAN+rVV10 points of a first look at a cluster (first steps chosen on PET-MAD-S v1.6.0, corrected to them), in the DFT code, 6 runs (68 atoms): 430 to 760 s each on 8 vCPUs (AMD EPYC).", "r²SCAN+rVV10 points of a first look at a cluster (first steps chosen on PET-OMat-S v1.0.0, corrected to them), in the DFT code, 7 runs (68 atoms): 340 to 2,071 s each on 8 vCPUs (AMD EPYC).", "r²SCAN+rVV10 points that relax a cluster (first steps chosen on PET-MAD-S v1.6.0, corrected to them), in the DFT code, 3 runs (68 atoms): 102 to 491 s each on 8 vCPUs (AMD EPYC).", "r²SCAN+rVV10 points that relax a cluster (first steps chosen on PET-OMat-S v1.0.0, corrected to them), in the DFT code, 2 runs (68 atoms): 477 to 2,153 s each on 8 vCPUs (AMD EPYC).", "r²SCAN+rVV10 points that relax a cluster, with the search for lower states (first steps chosen on PET-MAD-S v1.6.0, corrected to them), in the DFT code, 2 runs (68 atoms): 1,333 to 1,421 s each on 16 vCPUs (AMD EPYC).", "RPBE points that relax a cluster, with the search for lower states (first steps chosen on PET-MAD-S v1.6.0, corrected to them), in the DFT code, 2 runs (68 atoms): 357 to 380 s each on 16 vCPUs (AMD EPYC).", "PBEsol points that relax a cluster, with the search for lower states (first steps chosen on PET-MAD-S v1.6.0, corrected to them), in the DFT code, 2 runs (68 atoms): 246 to 385 s each on 16 vCPUs (AMD EPYC).", "r²SCAN+rVV10 single points of a cluster lifted off its slab, with the search for lower states, in the DFT code, 2 runs (4 atoms): 557 to 561 s each on 8 vCPUs (AMD EPYC)."]}